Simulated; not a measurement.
{"material": "amorphous Si₅₄Y₃₄Al₁₂ oxynitride with 27% N", "family": "silicate, aluminate and oxynitride glasses", "design": {"Al": 12, "Mg": 0, "Sr": 0, "La": 0, "Y": 34, "Sc": 0, "Ta": 0, "Ti": 0, "nitrogen": 27}, "nominal_atomic_percent": {"Si": 21.1, "Y": 13.28, "Al": 4.69, "O": 44.48, "N": 16.45}, "method": "One small cell of this glass, which a learned potential quenched from the melt. r²SCAN in the DFT code relaxed the atoms without spin, in a cell whose volume the potential had set, and HSE06 was run on the result. A gap lies between a cell's highest filled and lowest empty levels at Γ, so tail and defect states count. The formation energy is from the elements' crystals and O₂ and N₂ molecules, with no correction. The quench is many orders of magnitude faster than any real melt's, and the glass has no hydrogen or pores, so a deposited film may be denser or lighter. This composition may crystallise, unmix or lose nitrogen when it is really melted.", "check_against_measurements": "None of these values has been checked against measurements.", "atoms_in_the_cell": {"Al": 4, "N": 13, "O": 35, "Si": 16, "Y": 11}, "shows_crystalline_order": false, "formation_energy_ev_per_atom": -2.697, "r2scan_gap_ev": 3.497, "hse06_gap_ev": 4.337, "relaxation": {"converged": true, "steps": 5, "energy_change_ev": -0.099, "largest_force_left_ev_per_angstrom": 0.061}, "structure_from_the_learned_potential": {"cubic_cell_side_angstrom": 10.064, "positions_angstrom": {"Al": [[2.509, 0.248, 3.566], [2.358, 5.489, 3.682], [1.979, 8.655, 5.781], [9.893, 3.177, 6.683]], "N": [[7.276, 1.385, 9.749], [3.351, 5.371, 0.476], [1.613, 0.005, 7.074], [9.573, 9.708, 9.174], [0.728, 5.251, 4.578], [6.319, 9.589, 1.955], [9.97, 1.992, 0.755], [1.325, 9.025, 4.098], [2.83, 2.714, 0.38], [6.126, 0.597, 7.328], [9.476, 1.837, 7.922], [0.454, 4.809, 7.388], [1.282, 6.301, 2.288]], "O": [[5.483, 4.26, 7.995], [9.107, 0.04, 2.772], [6.208, 5.823, 0.335], [9.03, 7.889, 0.954], [3.569, 6.189, 4.683], [4.89, 9.908, 9.525], [7.284, 9.888, 4.466], [9.19, 4.341, 2.526], [8.387, 3.663, 5.908], [3.781, 8.4, 6.193], [2.056, 0.168, 0.297], [5.881, 6.555, 6.022], [6.419, 4.263, 3.28], [9.105, 9.47, 6.527], [5.215, 8.192, 4.109], [7.127, 8.581, 9.028], [3.11, 0.93, 5.069], [3.05, 4.111, 2.86], [7.47, 1.977, 2.937], [8.688, 6.69, 3.408], [6.088, 2.569, 5.352], [1.327, 7.218, 6.505], [4.545, 7.126, 8.952], [3.733, 9.641, 2.502], [8.889, 6.586, 6.017], [4.604, 7.38, 1.688], [8.962, 6.858, 8.669], [1.692, 1.414, 2.522], [1.896, 7.588, 0.02], [4.956, 1.782, 3.283], [5.156, 3.442, 1.113], [0.639, 5.219, 9.979], [0.783, 2.192, 5.483], [8.243, 4.477, 9.022], [2.832, 2.503, 7.152]], "Si": [[1.768, 6.116, 0.674], [1.584, 1.649, 0.814], [4.583, 7.241, 5.306], [9.947, 5.69, 3.111], [2.074, 1.452, 6.232], [3.581, 3.881, 1.371], [9.63, 5.316, 8.763], [5.062, 8.666, 2.54], [6.132, 2.744, 3.763], [9.993, 0.189, 7.573], [6.41, 0.073, 8.871], [0.362, 5.976, 6.105], [8.698, 8.287, 9.515], [7.479, 0.234, 2.9], [4.714, 6.462, 0.372], [9.022, 1.327, 9.567]], "Y": [[6.971, 2.664, 7.443], [7.306, 4.028, 1.049], [3.074, 8.927, 8.787], [3.396, 3.996, 8.45], [7.482, 5.362, 4.854], [4.863, 1.211, 1.141], [0.748, 8.803, 1.663], [9.816, 2.293, 3.159], [9.119, 8.569, 4.682], [5.345, 0.354, 5.411], [6.563, 6.267, 8.203]]}}, "structure_relaxed_by_dft": {"cubic_cell_side_angstrom": 10.064, "positions_angstrom": {"Al": [[2.48, 0.24, 3.577], [2.361, 5.496, 3.692], [1.96, 8.658, 5.793], [9.902, 3.17, 6.68]], "N": [[7.28, 1.378, 9.723], [3.358, 5.379, 0.474], [1.628, 0.011, 7.092], [9.597, 9.698, 9.188], [0.728, 5.254, 4.574], [6.294, 9.597, 1.978], [9.975, 1.986, 0.746], [1.297, 9.014, 4.109], [2.84, 2.724, 0.392], [6.165, 0.578, 7.317], [9.485, 1.825, 7.913], [0.455, 4.799, 7.385], [1.285, 6.308, 2.288]], "O": [[5.5, 4.269, 7.996], [9.087, 0.029, 2.743], [6.203, 5.825, 0.35], [9.02, 7.877, 0.96], [3.56, 6.208, 4.708], [4.892, 9.916, 9.502], [7.291, 9.889, 4.468], [9.209, 4.319, 2.486], [8.402, 3.663, 5.894], [3.764, 8.406, 6.228], [2.071, 0.187, 0.281], [5.86, 6.589, 6.053], [6.432, 4.252, 3.267], [9.141, 9.439, 6.53], [5.197, 8.214, 4.128], [7.145, 8.584, 9.048], [3.115, 0.915, 5.074], [3.094, 4.134, 2.87], [7.451, 1.964, 2.918], [8.681, 6.646, 3.431], [6.095, 2.561, 5.341], [1.314, 7.215, 6.511], [4.564, 7.136, 8.958], [3.704, 9.64, 2.502], [8.879, 6.556, 6.019], [4.591, 7.389, 1.692], [8.98, 6.863, 8.664], [1.683, 1.41, 2.514], [1.885, 7.597, 0.007], [4.928, 1.801, 3.263], [5.166, 3.438, 1.09], [0.645, 5.222, 9.982], [0.788, 2.183, 5.481], [8.244, 4.494, 9.029], [2.824, 2.517, 7.151]], "Si": [[1.769, 6.126, 0.673], [1.591, 1.66, 0.812], [4.565, 7.264, 5.329], [9.944, 5.67, 3.105], [2.084, 1.451, 6.23], [3.6, 3.892, 1.371], [9.642, 5.321, 8.762], [5.037, 8.676, 2.554], [6.115, 2.743, 3.746], [10.002, 0.173, 7.582], [6.416, 0.062, 8.867], [0.357, 5.965, 6.108], [8.713, 8.278, 9.52], [7.468, 0.233, 2.907], [4.713, 6.473, 0.377], [9.024, 1.312, 9.564]], "Y": [[7.001, 2.64, 7.433], [7.305, 4.029, 1.054], [3.069, 8.951, 8.778], [3.406, 4.017, 8.43], [7.462, 5.36, 4.869], [4.836, 1.212, 1.132], [0.724, 8.83, 1.631], [9.798, 2.268, 3.154], [9.114, 8.564, 4.679], [5.352, 0.377, 5.403], [6.579, 6.251, 8.222]]}}, "run_times": ["a learned potential's quench at 7 K/ps in LAMMPS, 4 melts to a run, 4 runs (399 to 402 atoms): 4,253 to 4,578 s each on 4 vCPUs (AMD EPYC).", "a learned potential's quench of 6 small cells in LAMMPS (82 atoms): 251 s on 4 vCPUs (AMD EPYC).", "r²SCAN relaxation, 6 runs (77 to 82 atoms): 25 to 93 s each on 16 vCPUs (Intel Xeon).", "r²SCAN single point, 6 runs (77 to 82 atoms): 4 to 17 s each on 16 vCPUs (AMD EPYC, Intel Xeon).", "HSE06 single point, 6 runs (77 to 82 atoms): 14 to 51 s each on 16 vCPUs (AMD EPYC, Intel Xeon)."]}